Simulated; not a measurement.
{"formula": "LaBiO3", "space_group": "P2_1/m", "property": "band gap", "method": {"name": "HSE06, without phonons or spin–orbit coupling, but for the values that name the coupling", "program": "dft", "known_error": "In our tests on 56 compounds of Tl, Pb or Bi, HSE06 without spin–orbit coupling missed the measured gap by 0.5 eV on average, and was usually too wide."}, "notes": ["HSE06's band edges were sought on its k-mesh, at points where the ground state's bands lie at or near their edges, and where its own levels pointed to a narrower gap. So a place that symmetry doesn't fix is usually taken from those bands, and is only rough.", "The change that spin–orbit coupling makes to the gap is from HSE06 made self-consistent with it.", "In our tests on 16 gaps under 4 eV, HSE06 with the coupling was 0.2 eV narrower than measured on average, and it can be 1 eV narrower in an ionic crystal.", "Coordinates of k are in the reciprocal axes of the conventional cell."], "values": {"band_gap_eV": 4.02, "gap_type": "indirect", "valence_top_at": "near k = (0.5, 0.2, −0.5)", "conduction_bottom_at": "zone-boundary point k = (0, 0, 0.5)", "least_direct_gap_eV": 4.21, "least_direct_gap_at": "near k = (0.5, 0.4, −0.42)", "band_gap_with_spin_orbit_eV": 3.8, "least_direct_gap_with_spin_orbit_eV": 3.99}, "structure": {"cell": {"a": 3.901, "b": 6.038, "c": 7.338, "beta": 97.25}, "sites": [["La", "2e", 0.1974, 0.25, 0.3704], ["Bi", "2e", 0.5435, 0.25, 0.8501], ["O", "2e", 0.2163, 0.25, 0.0473], ["O", "4f", 0.2884, 0.0096, 0.6563]], "relaxed_in": "r²SCAN", "starting_structure": "a guess, made by putting other elements into another crystal's structure, and relaxing or resizing it with learned potentials"}, "ground_state": {"method": "r²SCAN", "program": "dft", "energy_above_hull_meV_per_atom": 79, "band_gap_eV": 3.27, "band_gap_with_spin_orbit_eV": 3.07, "magnetic_order": "none"}, "run_times": {"this_property": ["HSE06 single point with band energies, 2 runs (10 atoms): 14 s (24 k-points, bands at 3 k-points) and 15 s (36 k-points, bands at 11 k-points) on 16 vCPUs (AMD EPYC).", "HSE06+SOC single point with band energies (10 atoms, 24 k-points, bands at 3 k-points): 77 s on 16 vCPUs (AMD EPYC).", "Together these used 28 vCPU-minutes."]}}